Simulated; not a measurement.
{"material": "amorphous Si₅₇Y₃₀Sc₁₃ oxynitride with 23% N", "family": "silicate, aluminate and oxynitride glasses", "design": {"Al": 0, "Mg": 0, "Sr": 0, "La": 0, "Y": 30, "Sc": 13, "Ta": 0, "Ti": 0, "nitrogen": 23}, "nominal_atomic_percent": {"Si": 21.92, "Y": 11.53, "Sc": 5.0, "O": 47.4, "N": 14.16}, "method": "One small cell of this glass, which a learned potential quenched from the melt. r²SCAN in the DFT code relaxed the atoms without spin, in a cell whose volume the potential had set, and HSE06 was run on the result. A gap lies between a cell's highest filled and lowest empty levels at Γ, so tail and defect states count. The formation energy is from the elements' crystals and O₂ and N₂ molecules, with no correction. The quench is many orders of magnitude faster than any real melt's, and the glass has no hydrogen or pores, so a deposited film may be denser or lighter. This composition may crystallise, unmix or lose nitrogen when it is really melted.", "check_against_measurements": "None of these values has been checked against measurements.", "atoms_in_the_cell": {"N": 11, "O": 37, "Sc": 4, "Si": 17, "Y": 9}, "shows_crystalline_order": false, "formation_energy_ev_per_atom": -2.809, "r2scan_gap_ev": 3.414, "hse06_gap_ev": 4.489, "relaxation": {"converged": true, "steps": 7, "energy_change_ev": -0.153, "largest_force_left_ev_per_angstrom": 0.065}, "structure_from_the_learned_potential": {"cubic_cell_side_angstrom": 10.051, "positions_angstrom": {"N": [[6.554, 7.988, 8.048], [7.173, 8.466, 5.081], [0.45, 1.834, 1.04], [8.348, 2.348, 6.903], [3.373, 3.981, 5.168], [3.89, 6.581, 6.37], [1.284, 5.067, 6.821], [6.771, 4.46, 8.218], [4.495, 3.916, 2.634], [9.766, 6.901, 4.988], [1.681, 2.941, 3.293]], "O": [[4.007, 2.81, 0.025], [7.835, 6.638, 3.017], [3.64, 1.264, 4.423], [4.823, 9.114, 6.029], [2.44, 5.696, 3.101], [3.368, 4.688, 7.963], [4.1, 9.859, 1.652], [0.608, 2.006, 8.246], [9.147, 1.659, 3.322], [6.859, 0.33, 6.876], [1.249, 4.005, 9.55], [6.414, 1.567, 4.29], [1.787, 6.373, 9.39], [7.735, 5.726, 0.423], [8.854, 4.602, 6.13], [1.145, 1.489, 5.539], [6.44, 3.859, 5.529], [9.078, 3.952, 2.503], [3.852, 1.945, 7.339], [1.609, 0.196, 3.21], [8.793, 3.365, 9.657], [9.416, 6.518, 7.771], [1.924, 8.167, 1.359], [8.568, 8.094, 0.829], [3.809, 7.999, 3.889], [6.468, 3.56, 0.875], [6.703, 0.087, 1.842], [2.205, 8.708, 5.764], [8.285, 0.454, 9.295], [5.492, 0.876, 9.161], [4.586, 5.346, 0.336], [9.21, 8.91, 3.478], [2.833, 0.678, 9.298], [1.078, 8.826, 9.023], [9.343, 9.918, 7.043], [5.998, 7.511, 1.381], [3.787, 7.929, 9.642]], "Sc": [[5.543, 9.383, 0.291], [4.801, 2.472, 5.618], [2.263, 0.35, 1.212], [0.262, 3.027, 6.531]], "Si": [[4.113, 1.642, 8.921], [7.464, 4.27, 9.751], [2.049, 1.47, 4.142], [7.545, 6.986, 1.439], [6.382, 8.793, 6.591], [9.832, 5.946, 6.351], [0.243, 2.733, 9.676], [3.683, 8.012, 5.558], [1.843, 5.048, 8.509], [3.05, 5.131, 6.315], [2.145, 7.882, 9.785], [2.988, 4.181, 3.491], [4.8, 3.864, 0.974], [8.18, 0.885, 7.745], [7.475, 3.84, 6.802], [8.409, 7.634, 4.247], [0.106, 2.755, 2.518]], "Y": [[1.323, 8.021, 3.718], [7.03, 3.443, 3.27], [1.69, 0.177, 7.392], [5.245, 9.891, 3.515], [3.922, 6.823, 1.864], [5.15, 6.25, 8.387], [8.341, 0.505, 4.978], [8.756, 0.178, 1.509], [8.798, 8.244, 8.682]]}}, "structure_relaxed_by_dft": {"cubic_cell_side_angstrom": 10.051, "positions_angstrom": {"N": [[6.57, 7.977, 8.031], [7.201, 8.498, 5.085], [0.451, 1.838, 1.035], [8.363, 2.336, 6.894], [3.362, 3.994, 5.168], [3.868, 6.582, 6.364], [1.274, 5.083, 6.839], [6.794, 4.455, 8.208], [4.409, 4.044, 2.584], [9.758, 6.921, 5.03], [1.654, 2.945, 3.31]], "O": [[4.018, 2.805, 0.017], [7.837, 6.647, 3.035], [3.626, 1.266, 4.421], [4.833, 9.104, 6.022], [2.349, 5.725, 3.179], [3.36, 4.67, 7.953], [4.118, 9.95, 1.641], [0.618, 2.057, 8.226], [9.069, 1.717, 3.279], [6.877, 0.339, 6.869], [1.288, 4.008, 9.617], [6.402, 1.564, 4.299], [1.822, 6.36, 9.416], [7.659, 5.736, 0.428], [8.864, 4.575, 6.079], [1.108, 1.452, 5.514], [6.44, 3.856, 5.53], [9.133, 4.016, 2.483], [3.898, 1.945, 7.338], [1.606, 0.193, 3.184], [8.818, 3.404, 9.653], [9.36, 6.431, 7.799], [1.949, 8.191, 1.35], [8.5, 8.095, 0.83], [3.825, 7.991, 3.876], [6.469, 3.536, 0.885], [6.718, 0.104, 1.854], [2.215, 8.702, 5.748], [8.281, 0.444, 9.303], [5.473, 0.846, 9.168], [4.634, 5.341, 0.274], [9.221, 8.902, 3.464], [2.81, 0.693, 9.287], [1.108, 8.781, 8.99], [9.353, 9.903, 7.066], [5.964, 7.524, 1.458], [3.818, 7.935, 9.657]], "Sc": [[5.56, 9.392, 0.307], [4.78, 2.492, 5.611], [2.296, 0.345, 1.21], [0.256, 3.027, 6.498]], "Si": [[4.114, 1.632, 8.918], [7.461, 4.272, 9.753], [2.036, 1.456, 4.135], [7.501, 6.979, 1.467], [6.387, 8.809, 6.593], [9.817, 5.931, 6.372], [0.26, 2.75, 9.679], [3.696, 8.013, 5.54], [1.853, 5.032, 8.533], [3.028, 5.128, 6.336], [2.186, 7.876, 9.786], [2.934, 4.207, 3.509], [4.802, 3.872, 0.949], [8.193, 0.872, 7.752], [7.484, 3.829, 6.792], [8.419, 7.641, 4.254], [0.1, 2.771, 2.495]], "Y": [[1.328, 7.966, 3.731], [7.14, 3.423, 3.281], [1.662, 0.173, 7.394], [5.26, 9.878, 3.509], [3.939, 6.686, 1.891], [5.165, 6.268, 8.343], [8.359, 0.498, 4.981], [8.76, 0.161, 1.507], [8.785, 8.186, 8.676]]}}, "run_times": ["a learned potential's quench at 7 K/ps in LAMMPS, 4 melts to a run, 4 runs (398 atoms): 3,213 to 4,668 s each on 4 vCPUs (AMD EPYC, Intel Xeon).", "a learned potential's quench of 6 small cells in LAMMPS (78 atoms): 238 s on 4 vCPUs (Intel Xeon).", "r²SCAN relaxation, 6 runs (78 atoms): 22 to 71 s each on 16 vCPUs (AMD EPYC, Intel Xeon).", "r²SCAN single point, 6 runs (78 atoms): 5 to 10 s each on 16 vCPUs (AMD EPYC, Intel Xeon).", "HSE06 single point, 6 runs (78 atoms): 12 to 39 s each on 16 vCPUs (AMD EPYC, Intel Xeon)."]}